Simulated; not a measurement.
{"formula": "Zr5Au3B", "space_group": "P6_3/mcm", "property": "Bader charges", "method": {"name": "r²SCAN, with Bader's analysis of the density", "program": "our DFT code", "known_error": "In our tests on over 100 crystals, our DFT code's and VASP's mean charges of an element differed by 0.01 e in the median, and by about 0.3 e at most, in perchlorates, where our DFT code's match a calculation with all the electrons."}, "notes": ["Sites are numbered by element in the order of the structure's list, and are given only where an element's atoms differ by 0.05 e or more.", "A Bader charge is not an oxidation state: in a salt it's usually smaller, and in an alloy it also counts how the atoms share the space.", "Our own script averages the atoms' charges, and gives any maximum of the density on a bond between two like atoms of a non-metal or metalloid to those atoms.", "Electrons between the atoms, as in an electride, count as an atom's unless the density has a maximum there.", "The values leave out spin–orbit coupling."], "values": {"mean_charges_e": {"Zr": 1.51, "Au": -1.92, "B": -1.82}, "charges_of_unlike_sites_e": {"Zr1": 1.25, "Zr2": 1.69}, "mean_basin_volumes_Å3": {"Zr": 14.6, "Au": 27.3, "B": 14.9}}, "structure": {"cell": {"a": 8.481, "c": 5.447}, "sites": [["Zr", "4d", "1/3", "2/3", 0], ["Zr", "6g", 0.234, 0, 0.25], ["Au", "6g", 0.5944, 0, 0.25], ["B", "2b", 0, 0, 0]], "relaxed_in": "r²SCAN", "starting_structure": "a guess, made by putting other elements into another crystal's structure, and relaxing or resizing it with learned potentials"}, "ground_state": {"method": "r²SCAN", "program": "our DFT code", "energy_above_hull_meV_per_atom": 0, "magnetic_order": "none"}, "run_times": {"this_property": ["Our DFT code, r²SCAN single point with Bader charges (18 atoms, 324 k-points): 48 s on 4 vCPUs (Intel Xeon)."]}}